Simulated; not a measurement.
{"formula": "Y3Mg2Sb3O14", "space_group": "R-3m", "property": "lattice thermal conductivity", "of": {"temperature_K": 300}, "method": {"name": "harmonic phonons by finite displacements in r²SCAN", "program": "Our DFT code for the forces and phonopy 4.13 for the interpolation, with our own scripts for the force constants and sums", "known_error": "In our tests of r²SCAN, 11 of 136 crystals with a measured structure had an imaginary mode, and in 7 crystals whose lowest mode was at 20i to 73i cm⁻¹, VASP's lay within 9 cm⁻¹ of it."}, "notes": ["The values leave out spin–orbit coupling.", "The remaining notes are on the crystal's structure and ground state.", "The gap in r²SCAN is typically 20 to 30% too narrow, by our tests."], "caution": "Some of these results are doubtful; see the notes after them.", "structure": {"cell": {"a": 7.315, "c": 17.252}, "sites": [["Y", "9d", 0.5, 0, 0.5], ["Mg", "3a", 0, 0, 0], ["Mg", "3b", 0, 0, 0.5], ["Sb", "9e", 0.5, 0, 0], ["O", "6c", 0, 0, 0.1168], ["O", "18h", 0.136, 0.864, 0.6891], ["O", "18h", 0.146, 0.854, 0.4444]], "relaxed_in": "r²SCAN", "starting_structure": "a guess, made by putting other elements into another crystal's structure, and relaxing or resizing it with learned potentials"}, "values": {"conductivity_W_per_m_K": null}, "ground_state": {"method": "r²SCAN", "program": "our DFT code", "energy_above_hull_meV_per_atom": 0, "magnetic_order": "none"}, "notes_on_the_results": {"notes": ["No conductivity was calculated, since the Boltzmann equation needs every phonon to be real.", "There are imaginary modes at 4 of the 4 wavevectors that were calculated. The lowest calculated mode is 108i cm⁻¹ at Γ. It has 77% of its kinetic energy on Mg and 14% on O, and moves the atoms mostly perpendicular to c. Mg moves furthest. So the crystal would distort at 0 K, unless zero-point motion prevents it. Heat can make such a structure stable, which harmonic phonons can't show."]}, "run_times": {"this_property": ["Our DFT code, r²SCAN single point (22 atoms, 4×4×4 k-mesh): 14 s on 4 vCPUs (AMD EPYC).", "Our DFT code, r²SCAN single point, 70 runs: from 7 s (22 atoms, 4×4×4 k-mesh) to 32 s (44 atoms, 32 k-points) on 16 vCPUs (AMD EPYC), summing to 26 min.", "Our DFT code, r²SCAN DFPT permittivity and Born charges with their ground state (22 atoms, 50 k-points, further k-points of its own for the field's response): 20 s on 16 vCPUs (AMD EPYC).", "phonopy, phonon spectrum and thermal properties from given force constants (22 atoms): 4 s on 4 vCPUs (AMD EPYC).", "phonopy, phonon density of states from given force constants (22 atoms): 2 s on 4 vCPUs (AMD EPYC).", "Together these used 7.0 vCPU-hours."]}}